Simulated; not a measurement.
{"formula": "YMn2GaC", "space_group": "Cmcm", "property": "orbital make-up of the electronic states", "method": {"name": "r²SCAN, with Löwdin's projections of the states", "program": "our DFT code", "known_error": "In our tests on 61 crystals, our DFT code and VASP agreed within 0.05 eV on a centre and 1 point on a share nine times in ten, but another choice of orbitals often changes a share by 10 to 60% of itself, and typically moves a centre by 0.1 eV, or by 0.3 for an early metal's d and 0.7 for a metal's p."}, "notes": ["Our DFT code projects the states on free atoms' orbitals, made orthogonal by Löwdin's method, and our own script averages over energy, so counts and shares are approximate.", "A shell's centre is the mean energy of the middle 80% of its filled states, over all its element's atoms, and its marks are the means around their 10% and 90% points. Its count includes its share of the bonds, so a formally empty shell has one too.", "Energies are from the Fermi level, and states are counted down to −12 eV, or −17 for Y 4d, Ga 4s, Ga 4p and C 2p. A shell may have gaps between its marks, so its centre is a mean and needn't be a level. Weight in a distant band can pull a mark far out, and the centre too.", "Densities of states are of both spins, and are converged to about 5%, except beside narrow peaks and in dips. Those at the Fermi level are averaged over about 0.1 eV, so beside a steep edge they take in its tail.", "The rest of the states lies in shells that aren't named, such as most elements' outer s, or in no orbital, as between the atoms. Most metals' empty p shells aren't projected on, so their neighbours' counts and shares take in part of that weight.", "The d shell of Y is wide enough to take in part of the neighbours' states, so its weight in the filled states and at the Fermi level can be too high.", "The remaining notes are on the crystal's structure and ground state.", "r²SCAN can give a metal moments that are too large, or that the real one lacks, and can choose the wrong order."], "values": {"filled_shells": {"Y 4d": {"electrons_per_atom": 2.1, "centre_eV": null, "lower_mark_eV": null, "upper_mark_eV": -0.4}, "Mn 3d": {"electrons_per_atom": 5.6, "centre_eV": -2.82, "lower_mark_eV": -4.5, "upper_mark_eV": -0.8}, "Ga 4s": {"electrons_per_atom": 1.3, "centre_eV": -7.15, "lower_mark_eV": -8.3, "upper_mark_eV": -3.4}, "Ga 4p": {"electrons_per_atom": 2.7, "centre_eV": -2.7, "lower_mark_eV": -5.1, "upper_mark_eV": -0.8}, "C 2p": {"electrons_per_atom": 3.3, "centre_eV": -3.39, "lower_mark_eV": -4.7, "upper_mark_eV": -1.3}}, "states_at_the_fermi_level_per_eV_per_atom": 0.32, "mean_states_per_eV_per_atom_in_ranges_from_the_fermi_level": {"−1.5 to 0 eV": 0.56, "−0.3 to 0 eV": 0.45, "0 to 0.3 eV": 0.33, "0 to 1.5 eV": 0.66}, "shares_at_the_fermi_level_percent": {"Mn 3d": 59, "Y 4d": 17, "Ga 4p": 10, "C 2p": 7, "Ga 4s": 1, "the rest": 7}, "states_at_the_fermi_level_per_eV_per_atom_of_its_element": {"Y 4d": 0.27, "Mn 3d": 0.47, "Ga 4s": 0.016, "Ga 4p": 0.16, "C 2p": 0.11}}, "structure": {"cell": {"a": 3.805, "b": 10.936, "c": 7.323}, "sites": [["Y", "4c", 0, 0.4561, 0.25], ["Mn", "8f", 0, 0.1654, 0.06], ["Ga", "4c", 0, 0.7374, 0.25], ["C", "4a", 0, 0, 0]], "relaxed_in": "r²SCAN", "starting_structure": "a guess, made by putting other elements into a structure that a learned potential had relaxed, and scaling its cell"}, "ground_state": {"method": "r²SCAN", "program": "our DFT code", "energy_above_hull_meV_per_atom": 58, "magnetic_order": "antiferromagnetic"}, "notes_on_the_results": {"notes": ["Part of Y 4d lies far down, among the s bands, which pull its lower mark down to −8.6 eV, and can pull its centre too, which comes out at −2.79 eV, so neither is given as a value.", "Within 1.5 eV of the Fermi level the density of states, per eV and atom and averaged over about 0.1 eV, is highest (0.90) at +1.00 eV. Within 1.5 eV of the Fermi level it is lowest (0.29) at +0.10 eV."]}, "run_times": {"this_property": ["Our DFT code, r²SCAN single point with density of states (20 atoms, 180 k-points, 918-point k-mesh for the density of states, spin-polarised): 68 s on 16 vCPUs (AMD EPYC)."]}}